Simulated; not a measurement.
{"series": "On bare MgO(100), MF₅ hands one F to one Mg atom, while the rest of it bonds to an O atom", "what_changes": "the central atom M", "about": "These values are gathered from the members' own records, and the series may have further members that aren't given here. A pair of members is compared in the methods that have both. The methods disagree on it if two put it in opposite orders, each by more than any stated margin, and it's otherwise too close to tell if one is within that margin. Signs are counted likewise. A percentage is null where the mean size is within the margin. Agreement between methods doesn't show that they're right.", "quantities": [{"quantity": "the adsorption energy, in eV", "methods_and_checks": ["A model of a step in thermal atomic layer etching. Materials and reagents are varied systematically, so this pair needn't be a known or workable etch. A star marks what is bound to the surface. Each gas is the one written molecule, though some would condense or form dimers, as those of Al and Ga do strongly. Plane-wave PAW DFT on slabs in the DFT code, with no zero-point terms. A learned potential proposed the structures, r²SCAN+rVV10 converged them, and any other method is a single point on those. This sort of step hasn't been checked against measurements on surfaces. RPBE has no dispersion term, so can put a state that dispersion binds, as it does a large adsorbed molecule, far too high. The methods' agreement is therefore also counted without it. A search with twice the effort and another seed led DFT to a highest saddle or a product over 0.1 eV lower in 8 of 28 repeated cases (by up to 1.19 eV), and to another sort of outcome in 3. On bare oxides alone, it found a lower one in 4 of 7. Products in which the halogen has also taken the site of one of the surface's O weren't sought, so the series leave out the few that turned up. "], "members": [{"member": "Nb", "note": "O* + NbF₅ → O–NbF₄* + F*. The gas is bound as an adduct, by its Nb to the surface's O. Its own record lists a doubt.", "r²SCAN+rVV10": -3.21, "HSE06-D3(BJ)": -3.31, "rev-vdW-DF2": -2.68, "RPBE": -1.54, "ωB97M-V": -3.15}, {"member": "P", "note": "O* + PF₅ → O–PF₄* + F*. The gas is bound as an adduct, by its P to the surface's O. Its own record lists a doubt.", "r²SCAN+rVV10": -2.9, "HSE06-D3(BJ)": -2.94, "rev-vdW-DF2": -2.47, "RPBE": -1.48, "ωB97M-V": -2.85}, {"member": "Ta", "note": "O* + TaF₅ → O–TaF₄* + F*. The gas is bound as an adduct, by its Ta to the surface's O. Its own record lists a doubt.", "r²SCAN+rVV10": -3.35, "HSE06-D3(BJ)": -3.46, "rev-vdW-DF2": -2.79, "RPBE": -1.68, "ωB97M-V": -3.31}], "agreement": {"margin": 0.03, "all methods but RPBE": {"on_each_member's_sign": {"agree": 3, "disagree": 0}, "on_each_pair's_order": {"agree": 3, "disagree": 0}}, "all methods": {"on_each_member's_sign": {"agree": 3, "disagree": 0}, "on_each_pair's_order": {"agree": 3, "disagree": 0}}, "HSE06-D3(BJ) against r²SCAN+rVV10": {"on_each_member's_sign": {"agree": 3, "disagree": 0}, "on_each_pair's_order": {"agree": 3, "disagree": 0}, "mean_difference": -0.0833, "mean_absolute_difference_as_percent_of_the_mean_size": 2.6, "mean_absolute_difference_in_changes_between_members_as_percent_of_their_mean_size": 15.6}, "rev-vdW-DF2 against r²SCAN+rVV10": {"on_each_member's_sign": {"agree": 3, "disagree": 0}, "on_each_pair's_order": {"agree": 3, "disagree": 0}, "mean_difference": 0.507, "mean_absolute_difference_as_percent_of_the_mean_size": 16.1, "mean_absolute_difference_in_changes_between_members_as_percent_of_their_mean_size": 28.9}, "ωB97M-V against r²SCAN+rVV10": {"on_each_member's_sign": {"agree": 3, "disagree": 0}, "on_each_pair's_order": {"agree": 3, "disagree": 0}, "mean_difference": 0.05, "mean_absolute_difference_as_percent_of_the_mean_size": 1.6, "mean_absolute_difference_in_changes_between_members_as_percent_of_their_mean_size": 4.4}, "RPBE against r²SCAN+rVV10": {"on_each_member's_sign": {"agree": 3, "disagree": 0}, "on_each_pair's_order": {"agree": 3, "disagree": 0}, "mean_difference": 1.59, "mean_absolute_difference_as_percent_of_the_mean_size": 50.3, "mean_absolute_difference_in_changes_between_members_as_percent_of_their_mean_size": 55.6}}}]}